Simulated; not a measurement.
{"property": "nucleation of a metal on a surface: a small cluster, flat against heaped", "metal": "Ni", "atoms": 6, "substrate": "bare wurtzite ZnO(10-10)", "series": ["Ni clusters on bare wurtzite ZnO(10-10), by the number of atoms", "Clusters of 6 atoms on bare wurtzite ZnO(10-10), by the metal", "Clusters of 6 Ni atoms, by the substrate"], "slab": "The slab was cut from the bulk crystal, with 4 bilayers, of which the lowest 2 are held. Its back is bare and relaxed. Its cell has 128 atoms.", "method": "Plane-wave PAW DFT, with a dipole correction, a 2×2 k-mesh shifted off Γ and 0.03 eV of Gaussian smearing, from which the energies are extrapolated to none. r²SCAN+rVV10 (cutoff 570 eV) chose the structures. PBEsol (510 eV) and rev-vdW-DF2 (510 eV) relaxed those again wherever they give a value, with no wider search. All are on r²SCAN+rVV10's lattice. HSE06+D3(BJ) (510 eV) gives single points on r²SCAN+rVV10's structures. In the DFT code each final energy had a search for lower electronic states with collinear spins, which doesn't try every magnetic order. There is no spin–orbit, zero-point or thermal term, and no vibrations were calculated. The free atom is in each method's lowest state, which needn't be the real atom's.", "search": "The learned potentials PET-MAD-S v1.6.0 and PET-OMat-S v1.0.0 (with D3) and a third one relaxed 510 random, grown and altered starts, and any that split or came within 4.3 Å of its periodic image was dropped. r²SCAN+rVV10 at 450 eV on a 1×1 k-mesh shifted off Γ began to relax 24 of their low structures, and went on with 9, of which 4 had the full settings. A potential also chose some of the relaxations' steps, but every structure here ends on DFT's own forces (at most 0.06 eV/Å, or 0.08 in the other relaxed methods).", "definitions": "A cluster is heaped if an atom sits on top of others, or stands over 1.2 Å above one and clearly further from the slab, so an upright one counts. Any other is called flat, and can be tilted, puckered or even three-dimensional. Either may be a saddle. One under which a bond of the slab has parted counts apart, as reacted. Reactions, alloying and defects weren't searched for. But for their difference, the energies are of the lower of flat and heaped, and a positive binding is a gain.", "known_errors": "This method missed our own marks against measurements. In r²SCAN+rVV10, dimers' binding on metals had a median error of 47% (0.09 eV; always guessing the measured median gives 34%), too strong in 6 of 14, with the right sign in 10 of 11 changes over 0.1 eV. Lone atoms' binding, nearly all on metals, had a median error of 26% (0.53 eV; always guessing the measured median gives 15%), too strong in 21 of 26, with the right sign in 48 of 62 changes over 0.1 eV. Whether the flat cluster of six is the lower gave the observed wetting in 50 of 59 pairs, and wrongly said 'wets' in 9 and 'does not wet' in 0, while guessing that metals alone are wetted gets 50. No nitride, silica or passivated face was among these. A search of twice the effort from another seed, on 25 random pairs of this sort, ended over 0.1 eV lower for 8 of 129 structures and as much higher for 1 (by at most 1.2 eV, or 11% of that one's binding against free atoms). It found 6 forms that the first hadn't, and missed 3. With a denser mesh (and a metal one layer thicker) or a wider sheet, the binding per atom of 12 clusters of four against free atoms moved by at most 0.09 eV (2%). Heaped less flat moved by at most 0.11 eV (10% of its mean size), but for one case whose new search missed the lowest heap, by 2.0 eV.", "doubts": ["Some of these results are doubtful; see the notes after them."], "energies_eV": {"heaped less flat, for the whole cluster (positive if flat is lower)": {"r²SCAN+rVV10": 0.14, "PBEsol": -0.18, "rev-vdW-DF2": -0.12, "HSE06+D3(BJ)": 0.56}, "binding per atom, against lone adatoms": {"r²SCAN+rVV10": 0.89, "PBEsol": 1.06, "rev-vdW-DF2": 0.97, "HSE06+D3(BJ)": 0.74}, "binding of the last atom, against a lone adatom": {"r²SCAN+rVV10": 1.06, "PBEsol": 1.24, "rev-vdW-DF2": 1.17}, "energy per atom over the bulk metal": {"r²SCAN+rVV10": 1.4, "PBEsol": 1.55, "rev-vdW-DF2": 1.38}, "binding per atom, against free atoms": {"r²SCAN+rVV10": 3.44, "PBEsol": 3.91, "rev-vdW-DF2": 3.5, "HSE06+D3(BJ)": 2.81}, "binding against two clusters, of 4 and 2 atoms": {"r²SCAN+rVV10": 1.44, "PBEsol": 1.91, "rev-vdW-DF2": 1.55, "HSE06+D3(BJ)": 1.21}, "binding against two clusters, of 3 and 3 atoms": {"r²SCAN+rVV10": 1.35, "PBEsol": 1.44, "rev-vdW-DF2": 1.14}}, "agreement_on_the_sign": {"heaped less flat, for the whole cluster (positive if flat is lower)": "the methods disagree", "binding per atom, against lone adatoms": "all 4 methods agree"}, "structures_in_r²SCAN+rVV10": {"surface_cell_ang": [[12.9, 0.0], [0.0, 10.39]], "flat": {"shape": "planar", "raised_atoms": 0, "distances_between_neighbours_ang": [2.3, 2.3, 2.3, 2.3, 2.3, 2.35, 2.35, 2.42, 2.52], "each_atom's_nearest_in_the_slab_ang": ["O 1.92", "Zn 2.54, Zn 2.71", "O 1.91", "O 1.86", "Zn 2.56, Zn 2.70", "O 1.91"], "heights_over_the_clean_slab's_highest_atom_but_H_ang": [1.38, 2.13, 1.48, 1.68, 2.14, 1.48], "largest_move_of_a_slab_atom_but_H_ang": 0.64, "bader_charge_e": 0.73, "atoms'_Hirshfeld_moments_muB": [1.0, 0.9, 1.0, 1.2, 0.9, 1.0], "moment_of_the_cell_muB": 6.0, "highest_filled_and_lowest_empty_level_on_the_mesh_from_the_vacuum_eV": [-4.56, -4.13], "binding_within_the_cluster_lifted_off_and_frozen_eV": 12.76, "binding_of_that_frozen_cluster_to_the_slab_eV": 7.91, "distance_to_its_periodic_image_ang": 6.6, "atoms_from_its_middle_ang": ["Ni -0.03 -1.25 -0.34", "Ni 1.14 0.59 0.42", "Ni 2.49 -1.23 -0.23", "Ni 0.01 2.53 -0.03", "Ni -1.16 0.60 0.42", "Ni -2.44 -1.25 -0.24"], "nearest_slab_atoms_ang": ["O 0.00 3.05 -1.82", "O 3.19 -2.30 -1.64", "O -3.20 -2.30 -1.64", "O 0.01 -2.45 -1.83", "Zn 0.00 0.92 -1.83", "Zn 3.04 0.88 -1.49", "Zn -3.04 0.87 -1.50", "Zn -1.60 -1.63 -2.69", "Zn 1.60 -1.63 -2.70", "O -1.58 0.30 -2.81", "O 1.58 0.30 -2.81", "Zn 1.72 3.41 -2.63", "Zn -1.72 3.41 -2.63", "Zn 4.87 -1.65 -2.51", "Zn -4.88 -1.65 -2.51"]}, "heaped": {"shape": "three-dimensional", "raised_atoms": 1, "distances_between_neighbours_ang": [2.23, 2.24, 2.24, 2.28, 2.29, 2.3, 2.31, 2.36, 2.37], "each_atom's_nearest_in_the_slab_ang": ["O 1.92", "O 1.91", "Zn 2.48, Zn 2.48", "O 4.10", "O 1.86", "O 1.86"], "heights_over_the_clean_slab's_highest_atom_but_H_ang": [1.53, 1.54, 2.07, 3.67, 1.75, 1.72], "largest_move_of_a_slab_atom_but_H_ang": 0.55, "bader_charge_e": 0.87, "atoms'_Hirshfeld_moments_muB": [1.1, 1.1, 0.6, 0.9, 0.9, 0.9], "moment_of_the_cell_muB": 6.0, "highest_filled_and_lowest_empty_level_on_the_mesh_from_the_vacuum_eV": [-3.92, -3.81], "binding_within_the_cluster_lifted_off_and_frozen_eV": 12.29, "binding_of_that_frozen_cluster_to_the_slab_eV": 8.23, "distance_to_its_periodic_image_ang": 6.4, "atoms_from_its_middle_ang": ["Ni 1.12 -2.22 -0.52", "Ni -1.12 -2.25 -0.50", "Ni 0.00 -0.30 0.02", "Ni 0.00 1.27 1.62", "Ni 1.12 1.76 -0.30", "Ni -1.12 1.75 -0.32"], "nearest_slab_atoms_ang": ["O -1.65 1.88 -2.10", "O 1.65 1.90 -2.08", "O -1.62 -3.31 -2.01", "O 1.63 -3.31 -2.01", "Zn -1.54 -0.16 -1.92", "Zn 1.54 -0.15 -1.92", "Zn 0.00 -2.59 -2.99", "Zn 0.00 2.45 -2.96", "O 0.00 -0.66 -3.12", "Zn 3.27 -2.63 -2.90", "Zn -3.27 -2.63 -2.90"]}}, "states_in_HSE06+D3(BJ)": {"flat": {"moment_of_the_cell_muB": 4.0, "highest_filled_and_lowest_empty_level_on_the_mesh_from_the_vacuum_eV": [-4.8, -3.6]}, "heaped": {"moment_of_the_cell_muB": 6.0, "highest_filled_and_lowest_empty_level_on_the_mesh_from_the_vacuum_eV": [-3.97, -3.72]}, "clean slab": {"band_edges_from_the_vacuum_on_a_2x2_mesh_through_Gamma_eV": [-6.7, -4.17]}, "D3's_part_of_heaped_less_flat_which_can_jump_with_coordination_eV": 0.17}, "lone_adatom": {"binding_against_the_free_atom_eV": {"r²SCAN+rVV10": 2.56, "PBEsol": 2.85, "rev-vdW-DF2": 2.53, "HSE06+D3(BJ)": 2.06}, "in_r²SCAN+rVV10": {"each_atom's_nearest_in_the_slab_ang": ["O 1.96, O 1.96"], "heights_over_the_clean_slab's_highest_atom_but_H_ang": [1.25], "largest_move_of_a_slab_atom_but_H_ang": 0.29, "bader_charge_e": 0.45, "atoms'_Hirshfeld_moments_muB": [1.4], "moment_of_the_cell_muB": 2.0, "highest_filled_and_lowest_empty_level_on_the_mesh_from_the_vacuum_eV": [-4.47, -4.05]}}, "free_atom's_unpaired_electrons": {"r²SCAN+rVV10": 2.0, "PBEsol": 2.0, "rev-vdW-DF2": 2.0, "HSE06+D3(BJ)": 2.0}, "bulk_metal_cohesive_energy_eV": {"r²SCAN+rVV10": 4.85, "PBEsol": 5.46, "rev-vdW-DF2": 4.88}, "clean_slab_in_r²SCAN+rVV10": {"band_edges_from_the_vacuum_on_a_2x2_mesh_through_Gamma_eV": [-5.91, -4.65]}, "other_runs": "Those of the lone adatom, the clean slab and the other references are in this pair's record of two atoms, and each smaller cluster's in its own.", "notes_on_the_results": {"doubts": ["The lone adatom is only metastable. A separate search found one that stretches or opens a bond of the surface, and is more strongly bound by 0.30 eV in r²SCAN+rVV10 (11% of its binding).", "With 3 Ni a reacted structure lies lower in r²SCAN+rVV10, so the intact ones that the energies use are only metastable.", "The program questioned the state or energy of the lone adatom in HSE06+D3(BJ) (dispersion_reference_change), the flat cluster in HSE06+D3(BJ) (dispersion_reference_change), the heaped cluster in HSE06+D3(BJ) (dispersion_reference_change) and the free atom in rev-vdW-DF2 (unconfirmed_state)."]}, "run_times": ["relaxations with a learned potential, and not DFT, 5 runs (134 atoms): 1 to 29 s each on one shared H100.", "search for a cluster's structures on the learned potential PET-MAD-S v1.6.0 (134 atoms): 927 s on 8 vCPUs (AMD EPYC).", "search for a cluster's structures on the learned potential PET-OMat-S v1.0.0 (134 atoms): 497 s on 8 vCPUs (AMD EPYC).", "r²SCAN+rVV10 points of a first look at a cluster, in the DFT code, 7 runs (134 atoms): 221 to 1,243 s each on 8 vCPUs (AMD EPYC, Intel Xeon).", "r²SCAN+rVV10 points of a first look at a cluster (first steps chosen on PET-MAD-S v1.6.0, corrected to them), in the DFT code, 10 runs (134 atoms): 289 to 1,686 s each on 8 vCPUs (AMD EPYC, AMD EPYC 9755, Intel Xeon).", "r²SCAN+rVV10 points of a first look at a cluster (first steps chosen on PET-OMat-S v1.0.0, corrected to them), in the DFT code, 7 runs (134 atoms): 269 to 1,287 s each on 8 vCPUs (AMD EPYC, Intel Xeon).", "r²SCAN+rVV10 points that relax a cluster (first steps chosen on PET-OMat-S v1.0.0, corrected to them), in the DFT code, 3 runs (134 atoms): 434 to 2,815 s each on 8 vCPUs (AMD EPYC, Intel Xeon).", "r²SCAN+rVV10 points that relax a cluster, in the DFT code, 5 runs (134 atoms): 223 to 430 s each on 8 vCPUs (AMD EPYC, Intel Xeon).", "r²SCAN+rVV10 points that relax a cluster (first steps chosen on PET-MAD-S v1.6.0, corrected to them), in the DFT code (134 atoms): 1,726 s on 8 vCPUs (Intel Xeon).", "r²SCAN+rVV10 points that relax a cluster, with the search for lower states (first steps chosen on PET-OMat-S v1.0.0, corrected to them), in the DFT code, 2 runs (134 atoms): 2,528 to 2,608 s each on 16 vCPUs (AMD EPYC).", "r²SCAN+rVV10 points that relax a cluster, with the search for lower states, in the DFT code, 2 runs (134 atoms): 1,670 to 3,951 s each on 16 vCPUs (AMD EPYC, Intel Xeon).", "PBEsol points that relax a cluster, with the search for lower states (first steps chosen on PET-OMat-S v1.0.0, corrected to them), in the DFT code (134 atoms): 914 s on 16 vCPUs (AMD EPYC).", "rev-vdW-DF2 points that relax a cluster, with the search for lower states (first steps chosen on PET-OMat-S v1.0.0, corrected to them), in the DFT code (134 atoms): 1,417 s on 16 vCPUs (AMD EPYC).", "HSE06+D3(BJ) single point, with no result as it ran out of memory, 2 runs: 9,585 to 15,838 s each on 32 vCPUs (AMD EPYC).", "HSE06+D3(BJ) single point of a cluster on its slab, with the search for lower states, in the DFT code, 2 runs (134 atoms): 549 to 740 s each on one H100.", "r²SCAN+rVV10 single points of a cluster lifted off its slab, with the search for lower states, in the DFT code, 2 runs (6 atoms): 1,321 to 1,488 s each on 8 vCPUs (Intel Xeon).", "PBEsol points that relax a cluster, with the search for lower states, in the DFT code (134 atoms): 1,438 s on 16 vCPUs (AMD EPYC).", "rev-vdW-DF2 points that relax a cluster, with the search for lower states, in the DFT code (134 atoms): 1,358 s on 16 vCPUs (AMD EPYC)."]}